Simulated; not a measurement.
{"material": "AlN with Sr on 16.7% of the cation sites and Ti on 16.7% of the cation sites, stress-free", "wanted": "its permittivity, stiffness and piezoelectric constants", "series": ["AlN with 8 X on cation sites and 8 Ti on cation sites, in a cell of 48 formula units, stress-free: the element X changes", "AlN with n Sr on cation sites and n Ti on cation sites, in a cell of 48 formula units, stress-free: the number n changes", "AlN with 8 Sr on cation sites and 8 X on cation sites, in a cell of 48 formula units, stress-free: the element X changes"], "method": "Plane-wave PAW DFT, at 0 K, in a neutral periodic cell of 48 formula units, Al32Sr8Ti8N48, with a smooth cutoff centred at 570 eV. Structures were searched with the learned potential PET-MAD, and relaxed on the forces of r²SCAN+rVV10. The cations are in one fixed quasi-random arrangement. The cell's a and c are relaxed, and it keeps its hexagonal shape.", "phases": {"wurtzite": {"not_found": "It had 1 of its 24 columns turn over. It ended with a mean buckling of 0.59 Å, 1 column flat, and its atoms 0.24 Å rms sideways from their sites."}}, "run_times": ["one phase's search with PET-MAD, and its r²SCAN+rVV10 relaxations, 2 runs (96 atoms): 501 to 654 s each on 8 vCPUs (Intel Xeon)."]}